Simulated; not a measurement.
{"material": "F-43m ZnTe(110) on Pm-3m CsCl(110)", "family": "junctions of semiconductors and insulators", "design": {"substrate": "CsCl", "film": "ZnTe", "fit": 1}, "method": "One abrupt interface between two stoichiometric slabs in vacuum, at 0 K, with the film strained to the substrate. Indices are on the axes of each space group's standard setting. Each crystal was relaxed beforehand in r²SCAN+rVV10 in VASP. The learned potential PET-MAD ranked its faces and endings, and with D3 chose the arrangement, and but for magnetic metals and some other magnets set the film's thinning and inner displacements and each slab's far face, which DFT holds as they are. r²SCAN+rVV10 in our DFT code (PAW, 480 eV, dipole correction) relaxed up to 6 Å on each side of the interface, and the same atoms of each slab alone, for up to three pairs of endings. The values are those of the pair with the highest work of separation less the cost of its two cuts, which is the potential's less what the bare slabs gain in DFT. Band edges are those of the unstrained bulk crystals in HSE06, plus any spin–orbit shift from r²SCAN in VASP, lined up by the atoms' potentials in each slab's middle, and followed to the interface along any field there.", "check_against_measurements": {"summary": "The valence offsets were compared with published measurements on 103 pairs, whatever face was measured, and the conduction offsets on 40, many of them derived from measured gaps. They were 0.91 and 0.93 eV off (root mean square). Half of the valence offsets were within 0.38 eV, but 19 missed by over 1 eV, and the worst by 3.9 eV. Sorted afterwards, those with a face that is said to be made neutral by a partly filled plane, or with a warning of a field, did no better than predicting no change, and those with a gap of over 6 eV were about 1.2 eV off. The work and the dipole are unchecked. About a fifth of the library was added after this comparison: most of its magnets, ordered alloys and semimetals, every crystal of over 24 atoms, and those with Pr, Nd or a noble gas.", "properties": {"valence offset": {"bar": "missed, with a mean error in a change of 0.92 eV, against a bar of 0.35 and 1.76 for predicting no change", "least_change_taken_as_resolved": "0.95 eV"}, "conduction offset": {"bar": "missed, with a mean error in a change of 0.70 eV, against a bar of 0.35 and 1.42 for predicting no change", "least_change_taken_as_resolved": "0.95 eV"}}}, "known_limit": "Our DFT code often warns that a k-mesh, which is shifted off Γ, lacks the crystal's symmetry. For 107 bulk crystals with that warning, the HSE06 gaps were within 0.1 eV of VASP's. Its effect on the slabs is untested.", "warnings": ["Nothing tests how far the two crystals would react in time, or whether this interface could be grown. Other faces, endings or oxygen contents can give very different values."], "substrate": {"formula": "CsCl", "space_group": "Pm-3m", "lattice_lengths_A": [4.092, 4.092, 4.092], "face": "(110)", "cells_in_the_ending": 1, "outer_planes_before_relaxing": "CsCl, CsCl at 2.9 Å", "on_the_relaxed_bare_face": "each element's outermost atom lies at a depth of 0.0 Å for Cs and 0.0 Å for Cl", "hse06_gap_eV": 6.59, "r2scan_rvv10_gap_without_spin_orbit_coupling_eV": 5.82, "spin_orbit_coupling_included": true, "bare_ionisation_energy_eV": 6.48, "bare_electron_affinity_eV": -0.11}, "film": {"formula": "ZnTe", "space_group": "F-43m", "lattice_lengths_A": [6.085, 6.085, 6.085], "face": "(110)", "cells_in_the_ending": 1, "outer_planes_before_relaxing": "ZnTe, ZnTe at 2.2 Å", "on_the_relaxed_bare_face": "each element's outermost atom lies at a depth of 0.0 Å for Te and 0.8 Å for Zn", "note": "The lattice lengths are the unstrained crystal's, and the bare levels the strained film's.", "hse06_gap_eV": 2.03, "r2scan_rvv10_gap_without_spin_orbit_coupling_eV": 1.83, "spin_orbit_coupling_included": true, "bare_ionisation_energy_eV": 5.33, "bare_electron_affinity_eV": 3.3}, "fit": "1 cell of ZnTe(110) on 1 of CsCl(110), with [1-10] along [001], in 23.7 Å² and 32 atoms; the film is strained by −4.9% and −4.9% in the plane and +4.0% along its normal", "values": {"valence_offset_eV": 1.41, "conduction_offset_eV": -3.14, "work_of_separation_J_per_m2": 0.21, "shortest_distance_across_A": 3.91, "interface_dipole_eV": 0.26, "alignment": "straddling (type I), with the lower conduction edge in ZnTe and the higher valence edge in ZnTe"}, "standard_errors": {}, "definitions": {"valence_offset_eV": "The film's valence edge less the substrate's.", "conduction_offset_eV": "The film's conduction edge less the substrate's.", "work_of_separation_J_per_m2": "The energy to part the interface into two relaxed slabs, with the film still strained.", "shortest_distance_across_A": "The shortest distance between an atom of the substrate and one of the film.", "interface_dipole_eV": "How far joining raises the film's levels against the substrate's, from where a common vacuum level puts them."}, "search": ["the learned potential PET-MAD, with D3's dispersion, relaxed 32 placings, and has a work of separation of 0.25 J/m² for this one", "CsCl ends, before relaxing and in one cell of its face, in CsCl, CsCl at 2.9 Å", "ZnTe ends, before relaxing and in one cell of its face, in ZnTe, ZnTe at 2.2 Å"], "other_endings": [], "bonding": "shortest distance across 3.91 Å (Te–Cl, the film's atom first); contacts within 1.17 times their covalent radii and 0.7 Å of both atoms' shortest: Te–Cs 8.4 per nm² at 4.05 Å", "structure": {"cell_A": [[4.092, 0.0, 0.0], [0.0, 5.788, 0.0], [0.0, 0.0, 53.76]], "symbols": "Cs Cl Cs Cl Cs Cl Cs Cl Cs Cl Cs Cl Cs Cl Zn Te Zn Te Zn Te Zn Te Zn Te Zn Te Zn Te Zn Te Zn Te", "substrate_atoms": 14, "positions_from_the_learned_potential_A": [[0.0, 5.79, 7.31], [2.05, 2.89, 7.33], [0.01, 2.9, 10.19], [2.04, 0.0, 10.17], [0.0, 0.0, 13.1], [2.05, 2.89, 13.1], [0.0, 2.89, 16.0], [2.05, 0.0, 16.0], [0.0, 0.0, 18.89], [2.05, 2.89, 18.89], [4.09, 2.89, 21.84], [2.05, 5.78, 21.77], [4.09, 0.01, 24.72], [2.04, 2.89, 24.66], [4.08, 3.75, 45.64], [2.03, 5.01, 46.45], [2.04, 0.32, 44.08], [4.09, 1.9, 43.89], [4.09, 3.27, 41.67], [2.04, 4.83, 41.76], [2.05, 0.35, 39.48], [0.0, 1.9, 39.48], [0.0, 3.24, 37.24], [2.05, 4.79, 37.24], [2.05, 0.35, 35.01], [0.0, 1.9, 35.01], [0.0, 3.27, 32.82], [2.05, 4.82, 32.73], [2.04, 0.32, 30.43], [4.09, 1.89, 30.6], [4.08, 3.68, 28.8], [2.04, 4.97, 28.07]], "relaxed_positions_A": [[0.0, 5.79, 7.31], [2.05, 2.89, 7.33], [0.01, 2.9, 10.19], [2.04, 0.0, 10.17], [0.0, 0.0, 13.1], [2.05, 2.89, 13.1], [0.0, 2.89, 16.0], [2.05, 0.0, 16.0], [0.0, 0.0, 18.89], [2.05, 2.89, 18.89], [4.09, 2.9, 21.81], [2.05, 5.79, 21.8], [4.09, 0.03, 24.65], [2.04, 2.9, 24.7], [4.08, 3.75, 45.63], [2.03, 5.01, 46.44], [2.04, 0.32, 44.07], [4.09, 1.9, 43.88], [4.09, 3.27, 41.66], [2.04, 4.83, 41.75], [2.04, 0.35, 39.47], [-0.0, 1.9, 39.47], [-0.0, 3.24, 37.23], [2.04, 4.79, 37.23], [2.04, 0.35, 34.99], [-0.0, 1.9, 34.99], [-0.0, 3.27, 32.79], [2.04, 4.82, 32.71], [2.04, 0.3, 30.38], [4.09, 1.88, 30.58], [4.09, 3.65, 28.76], [2.04, 4.95, 28.03]], "largest_force_eV_per_A": 0.009}, "run_times": ["structure search with the learned potential PET-MAD and D3 (32 atoms): 87 s on 16 vCPUs (Intel Xeon).", "r²SCAN+rVV10 potentials and edges of a bulk crystal in our DFT code, 2 runs (2 atoms): 4 to 5 s each on 16 vCPUs (AMD EPYC).", "HSE06 band edges of a bulk crystal in our DFT code, 2 runs (2 atoms): 5 to 26 s each on 16 vCPUs (AMD EPYC, Intel Xeon).", "r²SCAN+rVV10 relaxation of a slab in our DFT code, 3 runs (14 to 32 atoms): 20 to 62 s each on 16 vCPUs (AMD EPYC, Intel Xeon).", "r²SCAN+rVV10 single point of a slab in our DFT code, 3 runs (14 to 32 atoms): 14 to 24 s each on 16 vCPUs (AMD EPYC, Intel Xeon)."]}